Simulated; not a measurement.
{"series": "Wet etching by HF₂⁻, with 3 further water molecules: Si–H, with H or F on the centre", "what_changes": "the number of F groups on the centre", "about": "These values are gathered from the members' own records, and the series may have further members that aren't given here. A pair of members is compared in the methods that have both. The methods disagree on it if two put it in opposite orders, each by more than any stated margin, and it's otherwise too close to tell if one is within that margin. Signs are counted likewise. A percentage is null where the mean size is within the margin. Agreement between methods doesn't show that they're right.", "quantities": [{"quantity": "the free-energy barrier at 25 °C, in kJ/mol, as the largest rise from the separate reactants, their complex or an intermediate", "methods_and_checks": ["Each cluster is a free molecule, whose name gives the bond that breaks after a dash, or as atoms 1 and 2 of its SMILES, and one step's rate isn't a film's etch rate. The functionals' values are def2-TZVPD single points by PySCF 2.15.1, in SMD water unless another continuum is named, on B3LYP-D4's structures, which a learned potential proposed, and with B3LYP-D4's vibrations. Any CCSD(T) is Psi4 1.11's DLPNO, with MP2's correction to the basis limit and ωB97M-V's solvation. The separate reactants are the cluster alone, and the etchant with its waters, each at 1 mol/L but for water, which is pure. Every method's barrier is along the path whose top is the lowest found by ωB97M-V, though it may start from a minimum beside that path, and every method's highest free energy is on that same path, which needn't be the lowest by the other methods. These calculations missed their check against measurements. ωB97M-V's barriers are 13 kJ/mol (17%) off on average for molecules in water, and order 49 of 53 clearly different pairs rightly, but its differences are about as far off as the measured ones are large. Against films' etch rates it's 27 kJ/mol (30%) off for Si, Ge and their compounds, and 44 (54%) too low for metals' oxides. It orders only 24 of 35 clear pairs of films rightly, and wrongly makes nitride faster than silica in dilute HF, and Ge slower than Si in H₂O₂."], "members": [{"member": "SiH₃–H", "note": "Associative.", "ωB97M-V": 79.3, "PBE0-D3(BJ)": 76.7, "r²SCAN-D4": 74.9, "LC-ωPBE-D3(BJ)": 82.3, "CCSD(T)": 89.3, "ωB97M-V in C-PCM": 75.4}, {"member": "SiHF₂–H", "note": "Associative.", "ωB97M-V": 41.0, "PBE0-D3(BJ)": 39.2, "r²SCAN-D4": 34.6, "LC-ωPBE-D3(BJ)": 48.3, "CCSD(T)": 54.6, "ωB97M-V in C-PCM": 41.6}, {"member": "SiF₃–H", "note": "Associative. Its record lists a doubt.", "ωB97M-V": 39.4, "PBE0-D3(BJ)": 38.9, "r²SCAN-D4": 32.8, "LC-ωPBE-D3(BJ)": 42.7, "CCSD(T)": 44.5, "ωB97M-V in C-PCM": 39.6}], "agreement": {"margin": 4.0, "all methods": {"on_each_member's_sign": {"agree": 3, "disagree": 0}, "on_each_pair's_order": {"agree": 2, "disagree": 0, "too_close_to_tell": 1}}, "PBE0-D3(BJ) against ωB97M-V": {"on_each_member's_sign": {"agree": 3, "disagree": 0}, "on_each_pair's_order": {"agree": 2, "disagree": 0, "too_close_to_tell": 1}, "mean_difference": -1.63, "mean_absolute_difference_as_percent_of_the_mean_size": 3.1, "mean_absolute_difference_in_changes_between_members_as_percent_of_their_mean_size": 5.3}, "r²SCAN-D4 against ωB97M-V": {"on_each_member's_sign": {"agree": 3, "disagree": 0}, "on_each_pair's_order": {"agree": 2, "disagree": 0, "too_close_to_tell": 1}, "mean_difference": -5.8, "mean_absolute_difference_as_percent_of_the_mean_size": 10.9, "mean_absolute_difference_in_changes_between_members_as_percent_of_their_mean_size": 5.5}, "LC-ωPBE-D3(BJ) against ωB97M-V": {"on_each_member's_sign": {"agree": 3, "disagree": 0}, "on_each_pair's_order": {"agree": 2, "disagree": 0, "too_close_to_tell": 1}, "mean_difference": 4.53, "mean_absolute_difference_as_percent_of_the_mean_size": 8.5, "mean_absolute_difference_in_changes_between_members_as_percent_of_their_mean_size": 10.8}, "CCSD(T) against ωB97M-V": {"on_each_member's_sign": {"agree": 3, "disagree": 0}, "on_each_pair's_order": {"agree": 2, "disagree": 0, "too_close_to_tell": 1}, "mean_difference": 9.57, "mean_absolute_difference_as_percent_of_the_mean_size": 18.0, "mean_absolute_difference_in_changes_between_members_as_percent_of_their_mean_size": 21.3}, "ωB97M-V in C-PCM against ωB97M-V": {"on_each_member's_sign": {"agree": 3, "disagree": 0}, "on_each_pair's_order": {"agree": 2, "disagree": 0, "too_close_to_tell": 1}, "mean_difference": -1.03, "mean_absolute_difference_as_percent_of_the_mean_size": 2.9, "mean_absolute_difference_in_changes_between_members_as_percent_of_their_mean_size": 11.3}}}, {"quantity": "the path's highest free energy above the separate reactants at 25 °C, in kJ/mol", "methods_and_checks": ["Each cluster is a free molecule, whose name gives the bond that breaks after a dash, or as atoms 1 and 2 of its SMILES, and one step's rate isn't a film's etch rate. The functionals' values are def2-TZVPD single points by PySCF 2.15.1, in SMD water unless another continuum is named, on B3LYP-D4's structures, which a learned potential proposed, and with B3LYP-D4's vibrations. Any CCSD(T) is Psi4 1.11's DLPNO, with MP2's correction to the basis limit and ωB97M-V's solvation. The separate reactants are the cluster alone, and the etchant with its waters, each at 1 mol/L but for water, which is pure. Every method's barrier is along the path whose top is the lowest found by ωB97M-V, though it may start from a minimum beside that path, and every method's highest free energy is on that same path, which needn't be the lowest by the other methods. These calculations missed their check against measurements. ωB97M-V's barriers are 13 kJ/mol (17%) off on average for molecules in water, and order 49 of 53 clearly different pairs rightly, but its differences are about as far off as the measured ones are large. Against films' etch rates it's 27 kJ/mol (30%) off for Si, Ge and their compounds, and 44 (54%) too low for metals' oxides. It orders only 24 of 35 clear pairs of films rightly, and wrongly makes nitride faster than silica in dilute HF, and Ge slower than Si in H₂O₂."], "members": [{"member": "SiH₃–H", "ωB97M-V": 79.3, "PBE0-D3(BJ)": 76.7, "r²SCAN-D4": 74.9, "LC-ωPBE-D3(BJ)": 82.3, "CCSD(T)": 89.3, "ωB97M-V in C-PCM": 75.4}, {"member": "SiHF₂–H", "ωB97M-V": 41.0, "PBE0-D3(BJ)": 39.2, "r²SCAN-D4": 34.6, "LC-ωPBE-D3(BJ)": 48.3, "CCSD(T)": 54.6, "ωB97M-V in C-PCM": 41.5}, {"member": "SiF₃–H", "ωB97M-V": 39.4, "PBE0-D3(BJ)": 38.9, "r²SCAN-D4": 32.8, "LC-ωPBE-D3(BJ)": 42.7, "CCSD(T)": 44.5, "ωB97M-V in C-PCM": 39.6}], "agreement": {"margin": 4.0, "all methods": {"on_each_member's_sign": {"agree": 3, "disagree": 0}, "on_each_pair's_order": {"agree": 2, "disagree": 0, "too_close_to_tell": 1}}, "PBE0-D3(BJ) against ωB97M-V": {"on_each_member's_sign": {"agree": 3, "disagree": 0}, "on_each_pair's_order": {"agree": 2, "disagree": 0, "too_close_to_tell": 1}, "mean_difference": -1.63, "mean_absolute_difference_as_percent_of_the_mean_size": 3.1, "mean_absolute_difference_in_changes_between_members_as_percent_of_their_mean_size": 5.3}, "r²SCAN-D4 against ωB97M-V": {"on_each_member's_sign": {"agree": 3, "disagree": 0}, "on_each_pair's_order": {"agree": 2, "disagree": 0, "too_close_to_tell": 1}, "mean_difference": -5.8, "mean_absolute_difference_as_percent_of_the_mean_size": 10.9, "mean_absolute_difference_in_changes_between_members_as_percent_of_their_mean_size": 5.5}, "LC-ωPBE-D3(BJ) against ωB97M-V": {"on_each_member's_sign": {"agree": 3, "disagree": 0}, "on_each_pair's_order": {"agree": 2, "disagree": 0, "too_close_to_tell": 1}, "mean_difference": 4.53, "mean_absolute_difference_as_percent_of_the_mean_size": 8.5, "mean_absolute_difference_in_changes_between_members_as_percent_of_their_mean_size": 10.8}, "CCSD(T) against ωB97M-V": {"on_each_member's_sign": {"agree": 3, "disagree": 0}, "on_each_pair's_order": {"agree": 2, "disagree": 0, "too_close_to_tell": 1}, "mean_difference": 9.57, "mean_absolute_difference_as_percent_of_the_mean_size": 18.0, "mean_absolute_difference_in_changes_between_members_as_percent_of_their_mean_size": 21.3}, "ωB97M-V in C-PCM against ωB97M-V": {"on_each_member's_sign": {"agree": 3, "disagree": 0}, "on_each_pair's_order": {"agree": 2, "disagree": 0, "too_close_to_tell": 1}, "mean_difference": -1.07, "mean_absolute_difference_as_percent_of_the_mean_size": 2.9, "mean_absolute_difference_in_changes_between_members_as_percent_of_their_mean_size": 11.0}}}]}